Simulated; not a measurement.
{"series": "Diffusion of Ga along the Σ3 (112)[1-10] symmetric tilt boundary of metals", "what_changes": "the host", "about": "These values are gathered from the members' own records, and the series may have further members that aren't given here. A pair of members is compared in the methods that have both. The methods disagree on it if two put it in opposite orders, each by more than any stated margin, and it's otherwise too close to tell if one is within that margin. Signs are counted likewise. A percentage is null where the mean size is within the margin. Agreement between methods doesn't show that they're right.", "quantities": [{"quantity": "activation energy in the easiest direction, in eV", "methods_and_checks": ["r²SCAN forms and saddles in the DFT code, from a learned potential's search, with the other methods as single points on those structures, scaled to their own lattices. They're at 0 K, with one defect in a small periodic cell. Each activation energy counts from the lowest state in its own cell, so a boundary that binds the mover can have a higher one than the crystal and still carry more. H, B, C, N and O were made to travel only as interstitials. This sort missed its lab check, of activation energies in metals. Differences between guests in one metal were off by 0.41 eV, or 148% of their measured size. Differences between metals' self-diffusion were off by 0.50 eV, or 54% of their measured size. Most guests' measurements are of the triple product, which includes segregation, and were compared with the route's top over the guest in the perfect crystal. The median of three of our higher-energy boundaries stood for a polycrystal. Each was taken in its easiest direction, though a real polycrystal needs the harder ones too."], "members": [{"member": "Al (fcc)", "r²SCAN": 1.04, "PBEsol": 0.87, "RPBE": 0.85}, {"member": "Mo (bcc)", "r²SCAN": 3.82, "PBEsol": 3.72, "RPBE": 3.43}], "agreement": {"margin": 0.05, "all methods": {"on_each_member's_sign": {"agree": 2, "disagree": 0}, "on_each_pair's_order": {"agree": 1, "disagree": 0}}, "PBEsol against r²SCAN": {"on_each_member's_sign": {"agree": 2, "disagree": 0}, "on_each_pair's_order": {"agree": 1, "disagree": 0}, "mean_difference": -0.135, "mean_absolute_difference_as_percent_of_the_mean_size": 5.6, "mean_absolute_difference_in_changes_between_members_as_percent_of_their_mean_size": 2.5}, "RPBE against r²SCAN": {"on_each_member's_sign": {"agree": 2, "disagree": 0}, "on_each_pair's_order": {"agree": 1, "disagree": 0}, "mean_difference": -0.29, "mean_absolute_difference_as_percent_of_the_mean_size": 11.9, "mean_absolute_difference_in_changes_between_members_as_percent_of_their_mean_size": 7.2}}}, {"quantity": "segregation energy of the lowest state, in eV (negative where it's bound)", "methods_and_checks": ["r²SCAN forms and saddles in the DFT code, from a learned potential's search, with the other methods as single points on those structures, scaled to their own lattices. They're at 0 K, with one defect in a small periodic cell. Each activation energy counts from the lowest state in its own cell, so a boundary that binds the mover can have a higher one than the crystal and still carry more. H, B, C, N and O were made to travel only as interstitials. This sort missed its lab check, of activation energies in metals. Differences between guests in one metal were off by 0.41 eV, or 148% of their measured size. Differences between metals' self-diffusion were off by 0.50 eV, or 54% of their measured size. Most guests' measurements are of the triple product, which includes segregation, and were compared with the route's top over the guest in the perfect crystal. The median of three of our higher-energy boundaries stood for a polycrystal. Each was taken in its easiest direction, though a real polycrystal needs the harder ones too."], "members": [{"member": "Al (fcc)", "r²SCAN": -0.18, "PBEsol": -0.1, "RPBE": -0.12}, {"member": "Mo (bcc)", "r²SCAN": -0.18, "PBEsol": -0.14, "RPBE": -0.15}], "agreement": {"margin": 0.05, "all methods": {"on_each_member's_sign": {"agree": 2, "disagree": 0}, "on_each_pair's_order": {"agree": 0, "disagree": 0, "too_close_to_tell": 1}}, "PBEsol against r²SCAN": {"on_each_member's_sign": {"agree": 2, "disagree": 0}, "on_each_pair's_order": {"agree": 0, "disagree": 0, "too_close_to_tell": 1}, "mean_difference": 0.06, "mean_absolute_difference_as_percent_of_the_mean_size": 33.3, "mean_absolute_difference_in_changes_between_members_as_percent_of_their_mean_size": null}, "RPBE against r²SCAN": {"on_each_member's_sign": {"agree": 2, "disagree": 0}, "on_each_pair's_order": {"agree": 0, "disagree": 0, "too_close_to_tell": 1}, "mean_difference": 0.045, "mean_absolute_difference_as_percent_of_the_mean_size": 25.0, "mean_absolute_difference_in_changes_between_members_as_percent_of_their_mean_size": null}}}, {"quantity": "activation energy in the easiest direction less the perfect crystal's, in eV", "methods_and_checks": ["r²SCAN forms and saddles in the DFT code, from a learned potential's search, with the other methods as single points on those structures, scaled to their own lattices. They're at 0 K, with one defect in a small periodic cell. Each activation energy counts from the lowest state in its own cell, so a boundary that binds the mover can have a higher one than the crystal and still carry more. H, B, C, N and O were made to travel only as interstitials. This sort missed its lab check, of activation energies in metals. Differences between guests in one metal were off by 0.41 eV, or 148% of their measured size. Differences between metals' self-diffusion were off by 0.50 eV, or 54% of their measured size. Most guests' measurements are of the triple product, which includes segregation, and were compared with the route's top over the guest in the perfect crystal. The median of three of our higher-energy boundaries stood for a polycrystal. Each was taken in its easiest direction, though a real polycrystal needs the harder ones too."], "members": [{"member": "Al (fcc)", "r²SCAN": -0.38, "PBEsol": -0.45, "RPBE": -0.32}, {"member": "Mo (bcc)", "r²SCAN": -0.5, "PBEsol": -0.42, "RPBE": -0.44}], "agreement": {"margin": 0.05, "all methods": {"on_each_member's_sign": {"agree": 2, "disagree": 0}, "on_each_pair's_order": {"agree": 0, "disagree": 0, "too_close_to_tell": 1}}, "PBEsol against r²SCAN": {"on_each_member's_sign": {"agree": 2, "disagree": 0}, "on_each_pair's_order": {"agree": 0, "disagree": 0, "too_close_to_tell": 1}, "mean_difference": 0.005, "mean_absolute_difference_as_percent_of_the_mean_size": 17.0, "mean_absolute_difference_in_changes_between_members_as_percent_of_their_mean_size": 125.0}, "RPBE against r²SCAN": {"on_each_member's_sign": {"agree": 2, "disagree": 0}, "on_each_pair's_order": {"agree": 1, "disagree": 0}, "mean_difference": 0.06, "mean_absolute_difference_as_percent_of_the_mean_size": 13.6, "mean_absolute_difference_in_changes_between_members_as_percent_of_their_mean_size": 0.0}}}, {"quantity": "activation energy of that mover's dilute flux in the easiest direction less the perfect crystal's, in eV (with the segregation energy counted)", "methods_and_checks": ["r²SCAN forms and saddles in the DFT code, from a learned potential's search, with the other methods as single points on those structures, scaled to their own lattices. They're at 0 K, with one defect in a small periodic cell. Each activation energy counts from the lowest state in its own cell, so a boundary that binds the mover can have a higher one than the crystal and still carry more. H, B, C, N and O were made to travel only as interstitials. This sort missed its lab check, of activation energies in metals. Differences between guests in one metal were off by 0.41 eV, or 148% of their measured size. Differences between metals' self-diffusion were off by 0.50 eV, or 54% of their measured size. Most guests' measurements are of the triple product, which includes segregation, and were compared with the route's top over the guest in the perfect crystal. The median of three of our higher-energy boundaries stood for a polycrystal. Each was taken in its easiest direction, though a real polycrystal needs the harder ones too."], "members": [{"member": "Al (fcc)", "r²SCAN": -0.56, "PBEsol": -0.55, "RPBE": -0.43}, {"member": "Mo (bcc)", "r²SCAN": -0.68, "PBEsol": -0.56, "RPBE": -0.59}], "agreement": {"margin": 0.05, "all methods": {"on_each_member's_sign": {"agree": 2, "disagree": 0}, "on_each_pair's_order": {"agree": 0, "disagree": 0, "too_close_to_tell": 1}}, "PBEsol against r²SCAN": {"on_each_member's_sign": {"agree": 2, "disagree": 0}, "on_each_pair's_order": {"agree": 0, "disagree": 0, "too_close_to_tell": 1}, "mean_difference": 0.065, "mean_absolute_difference_as_percent_of_the_mean_size": 10.5, "mean_absolute_difference_in_changes_between_members_as_percent_of_their_mean_size": 91.7}, "RPBE against r²SCAN": {"on_each_member's_sign": {"agree": 2, "disagree": 0}, "on_each_pair's_order": {"agree": 1, "disagree": 0}, "mean_difference": 0.11, "mean_absolute_difference_as_percent_of_the_mean_size": 17.7, "mean_absolute_difference_in_changes_between_members_as_percent_of_their_mean_size": 33.3}}}]}